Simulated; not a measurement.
{"property": "wetting of a surface by a metal: the energies of its first pseudomorphic layers", "metal": "Rh", "substrate": "bare cubic TaN(100)", "series": ["Whole layers on bare cubic TaN(100), by the metal", "Whole layers of Rh, by the substrate"], "slab": "The slab was cut from the bulk crystal, with 3 atomic layers. The lowest is held at the bulk's places. Its cell has 6 atoms. Real cubic TaN has vacancies. A wider cell of this perfect, thin slab distorts, and gains about 0.17 eV for each top Ta, which this cell can't. It's soft, so the methods can differ widely on it. ", "method": "Plane-wave PAW DFT, with a dipole correction, a 15×15 k-mesh and 0.15 eV of Gaussian smearing, from which the energies are extrapolated to none. r²SCAN+rVV10 (cutoff 510 eV) chose the structures. PBEsol (510 eV), rev-vdW-DF2 (510 eV) and RPBE (510 eV) relaxed those again wherever they give a value, with no wider search. All are on r²SCAN+rVV10's lattice. In the DFT code each final energy had a search for lower electronic states with collinear spins, which doesn't try every magnetic order. There is no spin–orbit, zero-point or thermal term, and no vibrations were calculated. The free atom is in each method's lowest state, which needn't be the real atom's.", "search": "Each layer has one atom in the face's smallest cell. It was relaxed from several symmetric places on each of the lowest stacks so far. Each method then relaxed the best again from a shifted start with no symmetry, while the other places may be saddles. Each unslid stack that led in a method was also begun with the slab's free planes slid, with and without the buckling that goes with that, and the other methods also began from the lowest unslid stack. The face's smallest cell allows nothing with a longer period, such as a slightly denser or looser layer, a dislocation, a ripple, or an alloy or antiferromagnetic order within a layer, any of which could lie lower. The clean face is unreconstructed too, which favours wetting where the real one reconstructs.", "definitions": "A layer's energy is the best stack's with it less the best without it, for each atom, over the unstrained bulk metal. If the first is negative, a whole layer is lower than large islands on this bare surface, so the metal wets it in equilibrium. If it's positive, this pseudomorphic layer alone doesn't wet.", "known_errors": "This method missed our own mark against measurements. In r²SCAN+rVV10 the first layer's sign gave the observed growth in 29 of 35 pairs, and wrongly said 'wets' in 1 and 'does not wet' in 5, while guessing that metals alone are wetted gets 29. Most of the latter misses are cobalt's. Real growth needn't be in equilibrium, and no nitride or carbide was among those pairs. On twelve of their own faces, metals' layers, which should be zero, were within 0.04 eV of it (about 1% of their cohesive energies). The smallest cell can hold a layer that isn't stable. ", "doubts": ["Some of these results are doubtful; see the notes after them."], "layers'_energies_over_the_bulk_metal_eV": {"layer 1": {"r²SCAN+rVV10": 0.22, "PBEsol": 0.56, "rev-vdW-DF2": 0.33, "RPBE": 0.15}, "layer 2": {"r²SCAN+rVV10": 0.56, "PBEsol": 0.78, "rev-vdW-DF2": 0.69, "RPBE": 0.56}, "layer 3": {"r²SCAN+rVV10": 0.09, "PBEsol": -0.1, "rev-vdW-DF2": -0.02, "RPBE": 0.07}}, "agreement_on_the_sign": {"layer 1": "all 4 methods agree", "layer 2": "all 4 methods agree", "layer 3": "the methods disagree"}, "first_layer's_change_of_the_surface_energy_J_per_m2": {"r²SCAN+rVV10": 0.36, "PBEsol": 0.94, "rev-vdW-DF2": 0.55, "RPBE": 0.25}, "first_layer's_binding_against_free_atoms_eV": {"r²SCAN+rVV10": 5.57, "PBEsol": 6.11, "rev-vdW-DF2": 5.78, "RPBE": 4.84}, "free_atom's_unpaired_electrons": {"r²SCAN+rVV10": 3.0, "PBEsol": 3.0, "rev-vdW-DF2": 3.0, "RPBE": 3.0}, "bulk_metal_cohesive_energy_eV": {"r²SCAN+rVV10": 5.79, "PBEsol": 6.67, "rev-vdW-DF2": 6.11, "RPBE": 4.99}, "in_r²SCAN+rVV10": {"surface_cell_ang": [[3.102, 0.0], [0.0, 3.102]], "bulk_metal": "fcc, with a = 3.788 Å", "principal_strains_of_the_layers_percent": {"against its own fcc (100)": [15.8, 15.8], "against bcc (100) at the same volume per atom": [3.2, 3.2]}, "clean_slab": {"work_function_eV": 3.38}, "with 1 layer": {"neighbours_beneath_from_the_first_layer_up": ["1 N at 2.07 Å, and straight above N at a depth of 2.07 Å"], "bader_charges_from_the_first_layer_up_e": [-0.38], "Hirshfeld_moments_from_the_first_layer_up_muB": [0.54], "top_layer's_d_band_centre_within_-10_to_8_eV_of_the_Fermi_level_eV": -1.88, "work_function_eV": 4.41, "atoms_ang": ["Ta 0.000 0.000 2.000", "N 1.551 1.551 2.000", "N 0.403 0.403 4.624", "Ta 1.950 1.950 4.170", "Ta 0.393 0.393 6.810", "N 1.948 1.948 6.425", "Rh 1.943 1.943 8.499"]}, "with 2 layers": {"neighbours_beneath_from_the_first_layer_up": ["1 N at 2.12 Å, and straight above N at a depth of 2.12 Å", "4 Rh at 2.70 Å, and straight above Ta at a depth of 3.35 Å"], "bader_charges_from_the_first_layer_up_e": [-0.32, -0.01], "Hirshfeld_moments_from_the_first_layer_up_muB": [0.69, 1.52], "top_layer's_d_band_centre_within_-10_to_8_eV_of_the_Fermi_level_eV": -1.71, "work_function_eV": 4.36, "atoms_ang": ["Ta 0.000 0.000 2.000", "N 1.551 1.551 2.000", "N 0.412 0.412 4.712", "Ta 1.961 1.961 4.202", "Ta 0.396 0.396 6.849", "N 1.951 1.951 6.497", "Rh 1.948 1.948 8.619", "Rh 3.498 3.498 10.198"]}, "with 3 layers": {"neighbours_beneath_from_the_first_layer_up": ["1 N at 2.07 Å, and straight above N at a depth of 2.07 Å", "3 Rh at 2.72 Å and 1 Rh at 2.73 Å, and straight above Ta at a depth of 3.34 Å", "4 Rh at 2.50 Å and 1 Rh at 2.81 Å, and straight above Rh at a depth of 2.81 Å"], "bader_charges_from_the_first_layer_up_e": [-0.3, -0.02, -0.03], "Hirshfeld_moments_from_the_first_layer_up_muB": [0.29, 0.41, 0.72], "top_layer's_d_band_centre_within_-10_to_8_eV_of_the_Fermi_level_eV": -1.94, "work_function_eV": 4.38, "atoms_ang": ["Ta 0.000 0.000 2.000", "N 1.551 1.551 2.000", "N 0.405 0.405 4.707", "Ta 1.956 1.956 4.197", "Ta 0.393 0.393 6.849", "N 1.945 1.945 6.498", "Rh 1.950 1.950 8.572", "Rh 3.497 3.497 10.185", "Rh 5.048 5.048 11.378"]}}, "notes_on_the_results": {"doubts": ["Under the stack of 1 an atom of the substrate moved by 0.8 Å in r²SCAN+rVV10, 0.7 Å in PBEsol, 0.8 Å in rev-vdW-DF2 and 0.8 Å in RPBE, so the energy there includes a change of the substrate itself.", "Under the stack of 2 an atom of the substrate moved by 0.8 Å in r²SCAN+rVV10, 0.7 Å in PBEsol, 0.8 Å in rev-vdW-DF2 and 0.8 Å in RPBE, so the energy there includes a change of the substrate itself.", "Under the stack of 3 an atom of the substrate moved by 0.8 Å in r²SCAN+rVV10, 0.7 Å in PBEsol, 0.8 Å in rev-vdW-DF2 and 0.8 Å in RPBE, so the energy there includes a change of the substrate itself."]}, "run_times": ["r²SCAN+rVV10 relaxation of a clean slab (6 atoms): 105 s on 16 vCPUs (AMD EPYC).", "r²SCAN+rVV10 relaxation of whole layers, with the search for lower states, in the DFT code, 17 runs (7 to 9 atoms): 98 to 701 s each on 8 vCPUs (AMD EPYC, Intel Xeon).", "r²SCAN+rVV10 relaxation of whole layers from a shifted start, with no symmetry, in the DFT code, 7 runs (7 to 9 atoms): 114 to 884 s each on 8 vCPUs (AMD EPYC, Intel Xeon).", "PBEsol relaxation of a clean slab, 2 runs (6 atoms): 7 to 44 s each on 16 vCPUs (AMD EPYC).", "PBEsol relaxation of whole layers, with the search for lower states, in the DFT code, 12 runs (7 to 9 atoms): 48 to 280 s each on 8 vCPUs (AMD EPYC, Intel Xeon).", "PBEsol relaxation of whole layers from a shifted start, with no symmetry, in the DFT code, 6 runs (7 to 9 atoms): 49 to 465 s each on 8 vCPUs (Intel Xeon).", "rev-vdW-DF2 relaxation of a clean slab, 2 runs (6 atoms): 9 to 40 s each on 16 vCPUs (AMD EPYC).", "rev-vdW-DF2 relaxation of whole layers, with the search for lower states, in the DFT code, 12 runs (7 to 9 atoms): 65 to 299 s each on 8 vCPUs (AMD EPYC, Intel Xeon).", "rev-vdW-DF2 relaxation of whole layers from a shifted start, with no symmetry, in the DFT code, 6 runs (7 to 9 atoms): 28 to 229 s each on 8 vCPUs (AMD EPYC, Intel Xeon).", "RPBE relaxation of a clean slab, 2 runs (6 atoms): 10 to 50 s each on 16 vCPUs (AMD EPYC).", "RPBE relaxation of whole layers, with the search for lower states, in the DFT code, 12 runs (7 to 9 atoms): 66 to 625 s each on 8 vCPUs (AMD EPYC, Intel Xeon).", "RPBE relaxation of whole layers from a shifted start, with no symmetry, in the DFT code, 6 runs (7 to 9 atoms): 57 to 251 s each on 8 vCPUs (AMD EPYC, Intel Xeon).", "r²SCAN+rVV10 single point of a clean slab, with the search for lower states, in the DFT code (6 atoms): 117 s on 16 vCPUs (AMD EPYC).", "r²SCAN+rVV10 states of a free atom in the DFT code (1 atoms): 51 s on 8 vCPUs (AMD EPYC).", "r²SCAN+rVV10 relaxation of a bulk metal in the DFT code (1 atoms): 11 s on 8 vCPUs (AMD EPYC).", "PBEsol single point of a clean slab, with the search for lower states, in the DFT code (6 atoms): 31 s on 16 vCPUs (AMD EPYC).", "PBEsol states of a free atom in the DFT code (1 atoms): 18 s on 8 vCPUs (AMD EPYC).", "PBEsol relaxation of a bulk metal in the DFT code (1 atoms): 8 s on 8 vCPUs (AMD EPYC).", "rev-vdW-DF2 single point of a clean slab, with the search for lower states, in the DFT code (6 atoms): 46 s on 16 vCPUs (AMD EPYC).", "rev-vdW-DF2 states of a free atom in the DFT code (1 atoms): 38 s on 8 vCPUs (AMD EPYC).", "rev-vdW-DF2 relaxation of a bulk metal in the DFT code (1 atoms): 8 s on 8 vCPUs (AMD EPYC).", "RPBE single point of a clean slab, with the search for lower states, in the DFT code (6 atoms): 33 s on 16 vCPUs (AMD EPYC).", "RPBE states of a free atom in the DFT code (1 atoms): 24 s on 8 vCPUs (AMD EPYC).", "RPBE relaxation of a bulk metal in the DFT code (1 atoms): 8 s on 8 vCPUs (AMD EPYC)."]}